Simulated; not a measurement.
{"series": "Guests on sites of Ti at the coherent twin boundary through the cations on (1 1 1) in rock-salt TiN", "what_changes": "the guest", "about": "These values are gathered from the members' own records, and the series may have further members that aren't given here. A pair of members is compared in the methods that have both. The methods disagree on it if two put it in opposite orders, each by more than any stated margin, and it's otherwise too close to tell if one is within that margin. Signs are counted likewise. A percentage is null where the mean size is within the margin. Agreement between methods doesn't show that they're right.", "quantities": [{"quantity": "the segregation energy on the site nearest the fault's middle, in eV", "methods_and_checks": ["Each energy is against a site far from the fault, and is negative where the fault binds the guest. r²SCAN relaxed a member in our DFT code, with plane waves and PAW, and any other functional is a single point on that structure, scaled to its own volume but for HSE06 and TASK. These segregation energies haven't been checked against measurements."], "members": [{"member": "a vacancy of Ti", "note": "The two farthest sites differ by 0.050 eV, or 8% of the largest energy near the fault, so the reference is that uncertain.", "r2SCAN": 0.628, "PBEsol": 0.577, "RPBE": 0.546}, {"member": "Al on a site of Ti", "r2SCAN": 1.209, "PBEsol": 1.073, "RPBE": 1.048}, {"member": "Si on a site of Ti", "note": "The two farthest sites differ by 0.031 eV, or 2% of the largest energy near the fault, so the reference is that uncertain.", "r2SCAN": 1.716, "PBEsol": 1.823, "RPBE": 1.586}, {"member": "Sc on a site of Ti", "r2SCAN": 0.127, "PBEsol": 0.118, "RPBE": 0.116}, {"member": "V on a site of Ti", "note": "In PBEsol the largest moments at the main sites are 0, 0 and 0 μB, unlike r²SCAN's, so its energies are of another magnetic state.", "r2SCAN": 0.111, "PBEsol": -0.119, "RPBE": -0.08}, {"member": "Cr on a site of Ti", "note": "In PBEsol the largest moments at the main sites are 1.82, 1.64 and 1.94 μB, unlike r²SCAN's, so its energies are of another magnetic state. The main site has the off-centre form that r²SCAN prefers. ", "r2SCAN": 0.592}, {"member": "Mn on a site of Ti", "note": "r²SCAN in VASP gave no result, as its run crashed, or ran out of time or memory.", "r2SCAN": 0.135, "PBEsol": 0.092, "RPBE": 0.06}, {"member": "Co on a site of Ti", "r2SCAN": 0.484, "PBEsol": 0.334, "RPBE": 0.329, "r2SCAN in VASP": 0.501}, {"member": "Ni on a site of Ti", "note": "The reference is the centred, magnetic form that r²SCAN prefers. ", "r2SCAN": 0.141}, {"member": "Cu on a site of Ti", "note": "The two farthest sites differ by 0.026 eV, or 10% of the largest energy near the fault, so the reference is that uncertain.", "r2SCAN": 0.253, "PBEsol": 0.213, "RPBE": 0.163}, {"member": "Ga on a site of Ti", "r2SCAN": 0.839, "PBEsol": 0.735, "RPBE": 0.675}, {"member": "Zr on a site of Ti", "r2SCAN": -0.38, "PBEsol": -0.326, "RPBE": -0.306}, {"member": "Nb on a site of Ti", "r2SCAN": -0.58, "PBEsol": -0.496, "RPBE": -0.479}, {"member": "Mo on a site of Ti", "note": "The two farthest sites differ by 0.059 eV, or 12% of the largest energy near the fault, so the reference is that uncertain.", "r2SCAN": -0.491, "PBEsol": -0.481, "RPBE": -0.433}, {"member": "Ru on a site of Ti", "r2SCAN": -0.203, "PBEsol": -0.122, "RPBE": -0.293}, {"member": "Pd on a site of Ti", "note": "The guest lies 0.4 Å off its site at the reference, and not every direction was tried at each site. ", "r2SCAN": -0.535, "PBEsol": -0.544, "RPBE": -0.521}, {"member": "Hf on a site of Ti", "r2SCAN": -0.263, "PBEsol": -0.239, "RPBE": -0.212}, {"member": "Ta on a site of Ti", "r2SCAN": -0.566, "PBEsol": -0.491, "RPBE": -0.47, "r2SCAN in VASP": -0.566}, {"member": "W on a site of Ti", "note": "The two farthest sites differ by 0.040 eV, or 5% of the largest energy near the fault, so the reference is that uncertain.", "r2SCAN": -0.73, "PBEsol": -0.66, "RPBE": -0.636}, {"member": "Pt on a site of Ti", "note": "The two farthest sites differ by 0.182 eV, or 19% of the largest energy near the fault, so the reference is that uncertain. The guest lies 0.53 Å off its site at the reference, and not every direction was tried at each site. ", "r2SCAN": -0.971, "PBEsol": -0.955, "RPBE": -0.848}]}, {"quantity": "the segregation energy on the next site, 2.5 Å from the fault's middle, in eV", "methods_and_checks": ["Each energy is against a site far from the fault, and is negative where the fault binds the guest. r²SCAN relaxed a member in our DFT code, with plane waves and PAW, and any other functional is a single point on that structure, scaled to its own volume but for HSE06 and TASK. These segregation energies haven't been checked against measurements."], "members": [{"member": "a vacancy of Ti", "note": "The two farthest sites differ by 0.050 eV, or 8% of the largest energy near the fault, so the reference is that uncertain.", "r2SCAN": 0.247, "PBEsol": 0.193, "RPBE": 0.203}, {"member": "Al on a site of Ti", "PBEsol": -0.11, "RPBE": -0.107}, {"member": "Si on a site of Ti", "note": "The two farthest sites differ by 0.031 eV, or 2% of the largest energy near the fault, so the reference is that uncertain.", "r2SCAN": -0.206, "PBEsol": -0.158, "RPBE": -0.162}, {"member": "Sc on a site of Ti", "r2SCAN": -0.045, "PBEsol": -0.044, "RPBE": -0.041}, {"member": "V on a site of Ti", "note": "In PBEsol the largest moments at the main sites are 0, 0 and 0 μB, unlike r²SCAN's, so its energies are of another magnetic state.", "r2SCAN": 0.027, "PBEsol": 0.064, "RPBE": 0.037}, {"member": "Cr on a site of Ti", "note": "In PBEsol the largest moments at the main sites are 1.82, 1.64 and 1.94 μB, unlike r²SCAN's, so its energies are of another magnetic state. The main site has the off-centre form that r²SCAN prefers. ", "r2SCAN": -0.052, "PBEsol": -0.012, "RPBE": -0.028}, {"member": "Mn on a site of Ti", "note": "r²SCAN in VASP gave no result, as its run crashed, or ran out of time or memory.", "r2SCAN": -0.015, "PBEsol": 0.001, "RPBE": -0.007}, {"member": "Co on a site of Ti", "r2SCAN": 0.055, "PBEsol": 0.006, "RPBE": 0.024, "r2SCAN in VASP": 0.06}, {"member": "Ni on a site of Ti", "note": "The reference is the centred, magnetic form that r²SCAN prefers. ", "r2SCAN": -0.019, "PBEsol": -0.006, "RPBE": -0.003}, {"member": "Cu on a site of Ti", "note": "The two farthest sites differ by 0.026 eV, or 10% of the largest energy near the fault, so the reference is that uncertain.", "r2SCAN": 0.05, "PBEsol": 0.025, "RPBE": 0.034}, {"member": "Ga on a site of Ti", "r2SCAN": -0.111, "PBEsol": -0.105, "RPBE": -0.095}, {"member": "Zr on a site of Ti", "r2SCAN": -0.074, "PBEsol": -0.068, "RPBE": -0.067}, {"member": "Nb on a site of Ti", "r2SCAN": 0.025, "PBEsol": 0.016, "RPBE": 0.017}, {"member": "Mo on a site of Ti", "note": "The two farthest sites differ by 0.059 eV, or 12% of the largest energy near the fault, so the reference is that uncertain.", "r2SCAN": 0.023, "PBEsol": 0.042, "RPBE": 0.024}, {"member": "Ru on a site of Ti", "r2SCAN": -0.049, "PBEsol": -0.073, "RPBE": -0.061}, {"member": "Pd on a site of Ti", "note": "The guest lies 0.4 Å off its site at the reference, and not every direction was tried at each site. ", "r2SCAN": 0.134, "PBEsol": 0.093, "RPBE": 0.1}, {"member": "Hf on a site of Ti", "r2SCAN": -0.105, "PBEsol": -0.093, "RPBE": -0.095}, {"member": "Ta on a site of Ti", "r2SCAN": -0.065, "PBEsol": -0.051, "RPBE": -0.062, "r2SCAN in VASP": -0.063}, {"member": "W on a site of Ti", "note": "The two farthest sites differ by 0.040 eV, or 5% of the largest energy near the fault, so the reference is that uncertain.", "r2SCAN": -0.025, "PBEsol": 0.007, "RPBE": -0.015}, {"member": "Pt on a site of Ti", "note": "The two farthest sites differ by 0.182 eV, or 19% of the largest energy near the fault, so the reference is that uncertain. The guest lies 0.53 Å off its site at the reference, and not every direction was tried at each site. ", "r2SCAN": 0.155, "PBEsol": 0.113, "RPBE": 0.103}]}]}